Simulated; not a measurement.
{"material": "Pbca ZnSb(100) on R-3 BiI₃(01-12)", "family": "junctions of semiconductors and insulators", "design": {"substrate": "BiI3", "film": "ZnSb", "fit": 1}, "method": "One abrupt interface between two stoichiometric slabs in vacuum, at 0 K, with the film strained to the substrate. Indices are on the axes of each space group's standard setting. Each crystal was relaxed beforehand in r²SCAN+rVV10 in VASP. The learned potential PET-MAD ranked its faces and endings, and with D3 chose the arrangement, and but for magnetic metals and some other magnets set the film's thinning and inner displacements and each slab's far face, which DFT holds as they are. r²SCAN+rVV10 in our DFT code (PAW, 480 eV, dipole correction) relaxed up to 6 Å on each side of the interface, and the same atoms of each slab alone, for up to three pairs of endings. The values are those of the pair with the highest work of separation less the cost of its two cuts, which is the potential's less what the bare slabs gain in DFT. Band edges are those of the unstrained bulk crystals in HSE06, plus any spin–orbit shift, lined up by the atoms' potentials in each slab's middle, and followed to the interface along any field there. The spin–orbit shifts of BiI₃ are HSE06's own, on that build. They're how far the whole zone's edges move, against the mean potential, when the coupling is turned on. The spin–orbit shifts of ZnSb are from r²SCAN in VASP.", "check_against_measurements": {"summary": "The valence offsets were compared with published measurements on 103 pairs, whatever face was measured, and the conduction offsets on 40, many of them derived from measured gaps. They were 0.91 and 0.93 eV off (root mean square). Half of the valence offsets were within 0.38 eV, but 19 missed by over 1 eV, and the worst by 3.9 eV. Sorted afterwards, those with a face that is said to be made neutral by a partly filled plane, or with a warning of a field, did no better than predicting no change, and those with a gap of over 6 eV were about 1.2 eV off. The work and the dipole are unchecked. About a fifth of the library was added after this comparison: most of its magnets, ordered alloys and semimetals, every crystal of over 24 atoms, and those with Pr, Nd or a noble gas.", "properties": {"valence offset": {"bar": "missed, with a mean error in a change of 0.92 eV, against a bar of 0.35 and 1.76 for predicting no change", "least_change_taken_as_resolved": "0.95 eV"}, "conduction offset": {"bar": "missed, with a mean error in a change of 0.70 eV, against a bar of 0.35 and 1.42 for predicting no change", "least_change_taken_as_resolved": "0.95 eV"}}}, "known_limit": "Our DFT code often warns that a k-mesh, which is shifted off Γ, lacks the crystal's symmetry. For 107 bulk crystals with that warning, the HSE06 gaps were within 0.1 eV of VASP's. Its effect on the slabs is untested.", "warnings": ["Nothing tests how far the two crystals would react in time, or whether this interface could be grown. Other faces, endings or oxygen contents can give very different values."], "caution": "Some of these results are doubtful; see the notes after them.", "substrate": {"formula": "BiI3", "space_group": "R-3", "lattice_lengths_A": [7.559, 7.559, 20.903], "face": "(01-12)", "cells_in_the_ending": 1, "outer_planes_before_relaxing": "I₂, Bi at 0.9 Å, I₂ at 1.9 Å, Bi at 2.8 Å", "on_the_relaxed_bare_face": "each element's outermost atom lies at a depth of 0.0 Å for I and 1.1 Å for Bi", "hse06_gap_eV": 1.8, "r2scan_rvv10_gap_without_spin_orbit_coupling_eV": 2.73, "spin_orbit_coupling_included": true, "bare_ionisation_energy_eV": 6.6, "bare_electron_affinity_eV": 4.81}, "film": {"formula": "ZnSb", "space_group": "Pbca", "lattice_lengths_A": [6.194, 7.691, 8.097], "face": "(100)", "cells_in_the_ending": 1, "outer_planes_before_relaxing": "Sb₂, Zn₂ at 0.6 Å, Zn₂ at 1.1 Å, Sb₂ at 1.8 Å", "on_the_relaxed_bare_face": "each element's outermost atom lies at a depth of 0.0 Å for Sb and 1.3 Å for Zn", "note": "The lattice lengths are the unstrained crystal's, and the bare levels the strained film's.", "hse06_gap_eV": 0.57, "r2scan_rvv10_gap_without_spin_orbit_coupling_eV": 0.43, "spin_orbit_coupling_included": true, "bare_ionisation_energy_eV": 4.72, "bare_electron_affinity_eV": 4.14}, "fit": "1 cell of ZnSb(100) on 1 of BiI₃(01-12), with [010] along [2-1-10], in 62.1 Å² and 96 atoms; the film is strained by +1.5% and −1.7% in the plane and +0.4% along its normal", "values": {"valence_offset_eV": null, "conduction_offset_eV": null, "work_of_separation_J_per_m2": 0.53, "shortest_distance_across_A": 2.78, "interface_dipole_eV": null, "alignment": null}, "standard_errors": {}, "definitions": {"valence_offset_eV": "The film's valence edge less the substrate's.", "conduction_offset_eV": "The film's conduction edge less the substrate's.", "work_of_separation_J_per_m2": "The energy to part the interface into two relaxed slabs, with the film still strained.", "shortest_distance_across_A": "The shortest distance between an atom of the substrate and one of the film.", "interface_dipole_eV": "How far joining raises the film's levels against the substrate's, from where a common vacuum level puts them."}, "search": ["the learned potential PET-MAD, with D3's dispersion, relaxed 32 placings of 2 pairs of endings, and has a work of separation of 0.53 J/m² for this one", "BiI₃ ends, before relaxing and in one cell of its face, in I₂, Bi at 0.9 Å, I₂ at 1.9 Å, Bi at 2.8 Å", "ZnSb ends, before relaxing and in one cell of its face, in Sb₂, Zn₂ at 0.6 Å, Zn₂ at 1.1 Å, Sb₂ at 1.8 Å"], "other_endings": null, "bonding": "shortest distance across 2.78 Å (Zn–I, the film's atom first); contacts within 1.17 times their covalent radii and 0.7 Å of both atoms' shortest: Zn–I 1.6 per nm² at 2.78 Å, Sb–Bi 1.6 per nm² at 3.00 Å", "structure": {"cell_A": [[7.559, 0.0, 0.0], [0.0, 8.221, 0.0], [0.0, 0.0, 60.48]], "symbols": "I I Bi I I Bi I I I I Bi I I Bi I I I I Bi I I Bi I I I I Bi I I Bi I I Sb Sb Zn Zn Zn Zn Sb Sb Sb Sb Zn Zn Zn Zn Sb Sb Sb Sb Zn Zn Zn Zn Sb Sb Sb Sb Zn Zn Zn Zn Sb Sb Sb Sb Zn Zn Zn Zn Sb Sb Sb Sb Zn Zn Zn Zn Sb Sb Sb Sb Zn Zn Zn Zn Sb Sb Sb Sb Zn Zn Zn Zn Sb Sb", "substrate_atoms": 32, "positions_from_the_learned_potential_A": [[2.53, 1.09, 7.3], [1.18, 5.06, 7.36], [0.17, 7.52, 8.37], [6.29, 2.27, 9.08], [5.06, 6.26, 9.23], [3.92, 0.82, 10.04], [2.54, 3.41, 10.97], [1.26, 7.4, 11.07], [6.31, 4.61, 12.84], [5.02, 0.39, 12.9], [3.78, 3.08, 13.77], [2.5, 5.75, 14.67], [1.28, 1.54, 14.74], [0.0, 4.22, 15.63], [6.31, 6.9, 16.5], [5.03, 2.68, 16.57], [2.53, 8.08, 18.39], [1.24, 3.86, 18.45], [0.0, 6.55, 19.32], [6.28, 1.0, 20.21], [5.06, 5.01, 20.29], [3.78, 7.69, 21.18], [2.54, 2.16, 22.05], [1.25, 6.16, 22.11], [6.22, 3.46, 23.91], [4.99, 7.38, 24.06], [3.84, 1.9, 24.75], [2.46, 4.5, 25.73], [1.17, 0.38, 25.66], [0.13, 2.92, 26.87], [7.03, 5.89, 28.05], [4.87, 1.72, 27.88], [4.71, 1.67, 53.18], [7.13, 5.78, 53.18], [1.1, 4.18, 51.88], [3.18, 0.07, 51.88], [6.68, 1.29, 51.51], [5.16, 5.41, 51.51], [3.49, 3.34, 51.22], [0.8, 7.45, 51.22], [4.67, 7.46, 49.78], [7.17, 3.34, 49.78], [1.02, 5.58, 49.14], [3.27, 1.48, 49.13], [7.04, 7.67, 48.65], [4.8, 3.57, 48.65], [3.4, 5.72, 48.01], [0.88, 1.6, 48.0], [4.67, 1.6, 46.67], [7.18, 5.72, 46.67], [1.03, 3.54, 46.04], [3.26, 7.65, 46.04], [7.05, 1.43, 45.53], [4.8, 5.54, 45.53], [3.4, 3.36, 44.9], [0.89, 7.47, 44.9], [4.66, 7.48, 43.57], [7.18, 3.36, 43.56], [1.02, 5.54, 42.93], [3.26, 1.43, 42.93], [7.04, 7.65, 42.43], [4.8, 3.53, 42.42], [3.4, 5.72, 41.79], [0.88, 1.6, 41.79], [4.67, 1.6, 40.45], [7.18, 5.72, 40.46], [1.03, 3.54, 39.82], [3.26, 7.65, 39.82], [7.05, 1.43, 39.31], [4.8, 5.54, 39.32], [3.4, 3.36, 38.68], [0.89, 7.47, 38.68], [4.66, 7.48, 37.35], [7.18, 3.36, 37.34], [1.02, 5.54, 36.71], [3.26, 1.43, 36.71], [7.04, 7.65, 36.21], [4.8, 3.53, 36.21], [3.4, 5.72, 35.57], [0.88, 1.6, 35.57], [4.66, 1.57, 34.29], [7.19, 5.71, 34.27], [1.02, 3.54, 33.61], [3.25, 7.64, 33.56], [7.03, 1.42, 33.13], [4.82, 5.57, 33.15], [3.43, 3.38, 32.53], [0.86, 7.46, 32.46], [4.6, 7.38, 31.08], [7.21, 3.33, 31.17], [1.22, 5.42, 30.57], [3.27, 1.41, 30.7], [6.99, 7.74, 30.09], [4.83, 3.91, 30.15], [3.36, 5.77, 29.13], [0.96, 1.55, 29.43]], "relaxed_positions_A": [[2.53, 1.09, 7.3], [1.18, 5.06, 7.36], [0.17, 7.52, 8.37], [6.29, 2.27, 9.08], [5.06, 6.26, 9.23], [3.92, 0.82, 10.04], [2.54, 3.41, 10.97], [1.26, 7.4, 11.07], [6.31, 4.61, 12.84], [5.02, 0.39, 12.9], [3.78, 3.08, 13.77], [2.5, 5.75, 14.67], [1.28, 1.54, 14.74], [0.0, 4.22, 15.63], [6.31, 6.9, 16.5], [5.03, 2.68, 16.57], [2.53, 8.08, 18.39], [1.24, 3.86, 18.45], [0.0, 6.55, 19.32], [6.28, 1.0, 20.21], [5.06, 5.01, 20.29], [3.78, 7.69, 21.18], [2.54, 2.16, 22.05], [1.25, 6.16, 22.11], [6.23, 3.4, 23.9], [4.99, 7.34, 24.02], [3.84, 1.88, 24.77], [2.46, 4.47, 25.7], [1.19, 0.35, 25.67], [0.13, 2.88, 26.91], [7.05, 5.86, 28.04], [4.88, 1.67, 27.8], [4.71, 1.67, 53.21], [7.14, 5.78, 53.21], [1.11, 4.18, 51.91], [3.18, 0.07, 51.91], [6.69, 1.29, 51.54], [5.16, 5.41, 51.54], [3.49, 3.34, 51.25], [0.8, 7.45, 51.25], [4.68, 7.46, 49.81], [7.17, 3.34, 49.81], [1.02, 5.58, 49.16], [3.27, 1.47, 49.16], [7.05, 7.67, 48.68], [4.8, 3.56, 48.68], [3.4, 5.71, 48.04], [0.88, 1.6, 48.03], [4.67, 1.6, 46.7], [7.18, 5.72, 46.7], [1.03, 3.54, 46.07], [3.27, 7.65, 46.07], [7.05, 1.43, 45.56], [4.8, 5.54, 45.56], [3.4, 3.36, 44.93], [0.89, 7.47, 44.93], [4.67, 7.48, 43.6], [7.18, 3.36, 43.59], [1.02, 5.54, 42.95], [3.26, 1.43, 42.95], [7.04, 7.65, 42.46], [4.8, 3.53, 42.45], [3.4, 5.71, 41.82], [0.88, 1.6, 41.81], [4.67, 1.6, 40.48], [7.18, 5.72, 40.49], [1.03, 3.54, 39.85], [3.27, 7.65, 39.85], [7.05, 1.43, 39.34], [4.8, 5.54, 39.34], [3.4, 3.36, 38.71], [0.89, 7.47, 38.71], [4.67, 7.48, 37.38], [7.18, 3.36, 37.37], [1.02, 5.54, 36.74], [3.26, 1.43, 36.74], [7.04, 7.65, 36.24], [4.8, 3.53, 36.23], [3.4, 5.71, 35.6], [0.88, 1.6, 35.6], [4.66, 1.57, 34.29], [7.19, 5.71, 34.28], [1.01, 3.54, 33.64], [3.26, 7.65, 33.59], [7.04, 1.44, 33.14], [4.82, 5.6, 33.14], [3.42, 3.4, 32.57], [0.86, 7.47, 32.5], [4.6, 7.4, 31.07], [7.21, 3.34, 31.17], [1.24, 5.42, 30.62], [3.27, 1.44, 30.75], [7.02, 7.71, 30.12], [4.84, 3.93, 30.19], [3.35, 5.77, 29.15], [0.97, 1.54, 29.46]], "largest_force_eV_per_A": 0.034}, "notes_on_the_results": {"warnings": ["The comparison with measurements had no search of the whole zone, and took every spin–orbit shift from r²SCAN, so it doesn't test how the edges of BiI₃ and ZnSb are found here."], "why_null": "Values of valence_offset_eV, conduction_offset_eV, interface_dipole_eV, alignment and other_endings that aren't known to be sound are left out."}, "run_times": ["structure search with the learned potential PET-MAD and D3 (96 atoms): 210 s on 16 vCPUs (AMD EPYC).", "r²SCAN+rVV10 potentials and edges of a bulk crystal in our DFT code, 2 runs (8 to 16 atoms): 7 s each on 16 vCPUs (AMD EPYC).", "HSE06 band edges of a bulk crystal in our DFT code, 2 runs (8 to 16 atoms): 22 to 23 s each on 16 vCPUs (AMD EPYC).", "r²SCAN+rVV10 relaxation of a slab in our DFT code, 5 runs (32 to 96 atoms): 31 to 456 s each on 16 vCPUs (AMD EPYC, Intel Xeon).", "r²SCAN+rVV10 single point of a slab in our DFT code, 5 runs (32 to 96 atoms): 33 to 270 s each on 16 vCPUs (AMD EPYC).", "HSE06 band edges of BiI₃, at listed points and over the zone, in our DFT code (8 atoms): 42 s on 16 vCPUs (AMD EPYC).", "HSE06 band edges of BiI₃ over the zone, without and with spin–orbit coupling, each started from r²SCAN, in our DFT code (8 atoms): 558 s on 16 vCPUs (Intel Xeon).", "HSE06 band edges of ZnSb, at listed points and over the zone, in our DFT code (16 atoms): 21 s on 16 vCPUs (AMD EPYC)."]}